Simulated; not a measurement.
{"material": "Pnma Ni₂Si(101) on P6₃/mmc MnTe(0001)", "family": "metals on semiconductors and insulators", "design": {"substrate": "MnTe", "film": "Ni2Si", "fit": 1}, "method": "One abrupt interface between two stoichiometric slabs in vacuum, at 0 K, with the film strained to the substrate. Indices are on the axes of each space group's standard setting. Each crystal was relaxed beforehand in r²SCAN+rVV10 in VASP. The learned potential PET-MAD ranked its faces and endings, and with D3 chose the arrangement, and but for magnetic metals and some other magnets set the film's thinning and inner displacements and each slab's far face, which DFT holds as they are. r²SCAN+rVV10 in our DFT code (PAW, 480 eV, dipole correction) relaxed up to 6 Å on each side of the interface, and the same atoms of each slab alone, for up to three pairs of endings. The values are those of the pair with the highest work of separation less the cost of its two cuts, which is the potential's less what the bare slabs gain in DFT. Band edges are those of the unstrained bulk crystals in HSE06, plus any spin–orbit shift from r²SCAN in VASP, lined up by the atoms' potentials in each slab's middle, and followed to the interface along any field there.", "check_against_measurements": {"summary": "The barriers were compared with published measurements on 249 pairs, whatever face was measured and with a pair's two barriers related by its measured gap, and were 0.45 eV off for electrons and 0.53 for holes (root mean square), with the largest misses on wide gaps. Their differences between two substrates under one metal beat predicting none, though for electrons only narrowly without the gaps of over 5 eV, but those between two metals on one substrate didn't: they were 0.44 eV off against 0.38, though 70% of those measured at 0.2 eV or more had the right sign. The works were compared with those of 62 pairs, mostly from liquid drops on ceramics or glass and then raised by 28% (the median by which the solid metals' calculated surface energies exceed their liquids' measured surface tensions), and were 0.76 J/m² too high on average, most of all on nitrides, SiC and diamond, and their differences were worse than predicting none (1.04 against 0.54 J/m²). The dipole is unchecked. Where two metals' barriers were calculated to differ by 0.65 eV or more, the measured difference was typically a third of that, so a ranking of metals is the calculation's, and may not hold in real contacts. The 25 electron barriers that were calculated at 0.6 eV or less, with 1.5 eV or more for holes, were 0.5 eV too low on average. About a fifth of the library was added after this comparison: most of its magnets, ordered alloys and semimetals, every crystal of over 24 atoms, and those with Pr, Nd or a noble gas. Eleven electron barriers with those metals, seven of them Cr's, were then 0.77 eV off, or 0.43 without Cr on BN, which was 2.2 eV too low. Three more were stopped unfinished.", "properties": {"electron barrier": {"bar": "missed, with an error in a change of substrate of 0.63 eV, against a bar of 0.40 and 1.31 for predicting no change", "least_change_taken_as_resolved": "0.65 eV"}, "hole barrier": {"bar": "missed, with an error in a change of substrate of 0.80 eV, against a bar of 0.40 and 1.71 for predicting no change", "least_change_taken_as_resolved": "0.8 eV"}}, "failed": {"a barrier's change between two metals on one substrate": "an error of 0.44 eV, against a bar of 0.40 and 0.38 for predicting no change", "work of separation": "an error in a change of 1.04 J/m², against a bar of 0.45 and 0.54 for predicting no change"}}, "known_limit": "Against measurements of liquid metals on crystals with a gap, this method's works of separation did worse than predicting no change. They are those of ideal, clean faces, and can be many times the measured ones, above all on diamond, SiC and nitrides.", "warnings": ["HSE06 can miss a magnet's gap by over 1 eV. It makes those of iron(III)'s and chromium(III)'s oxides too wide, and those of manganese(II)'s compounds too narrow.", "Nothing tests how far the two crystals would react in time, or whether this interface could be grown. Other faces, endings or oxygen contents can give very different values."], "caution": "Some of these results are doubtful; see the notes after them.", "substrate": {"formula": "MnTe", "space_group": "P6_3/mmc", "lattice_lengths_A": [4.113, 4.113, 6.571], "face": "(0001)", "cells_in_the_ending": 2, "outer_planes_before_relaxing": "Te, Mn₂ at 1.6 Å", "on_the_relaxed_bare_face": "each element's outermost atom lies at a depth of 0.0 Å for Te and 1.5 Å for Mn", "space_group_note": "The group is that without the spins. The cell was relaxed in a magnetic order of lower symmetry.", "hse06_gap_eV": 1.07, "r2scan_rvv10_gap_without_spin_orbit_coupling_eV": 0.75, "spin_orbit_coupling_included": true, "bare_ionisation_energy_eV": 5.46, "bare_electron_affinity_eV": 4.4}, "film": {"formula": "Ni2Si", "space_group": "Pnma", "lattice_lengths_A": [4.913, 3.698, 6.996], "face": "(101)", "cells_in_the_ending": 1, "outer_planes_before_relaxing": "NiSi, Ni₂ at 0.5 Å, NiSi at 1.0 Å, NiSi at 2.1 Å", "on_the_relaxed_bare_face": "each element's outermost atom lies at a depth of 0.0 Å for Ni and 0.0 Å for Si", "note": "The lattice lengths are the unstrained crystal's, and the bare levels the strained film's.", "bare_work_function_eV": 4.99}, "fit": "2 cells of Ni₂Si(101) on 4 of MnTe(0001), with [010] along [01-10], in 58.6 Å² and 128 atoms; the film is strained by −3.7% and −3.8% in the plane and +5.4% along its normal", "values": {"electron_barrier_eV": 0.99, "hole_barrier_eV": 0.07, "work_of_separation_J_per_m2": 1.64, "shortest_distance_across_A": 2.47, "interface_dipole_eV": -0.4}, "standard_errors": {"electron_barrier_eV": 0.2, "hole_barrier_eV": 0.2, "interface_dipole_eV": 0.2}, "definitions": {"electron_barrier_eV": "The substrate's conduction edge less the Fermi level.", "hole_barrier_eV": "The Fermi level less the substrate's valence edge.", "work_of_separation_J_per_m2": "The energy to part the interface into two relaxed slabs, with the film still strained.", "shortest_distance_across_A": "The shortest distance between an atom of the substrate and one of the film.", "interface_dipole_eV": "How far joining raises the film's levels against the substrate's, from where a common vacuum level puts them.", "standard_errors": "Rough allowances for tied endings, a field in a slab, charge in r²SCAN's bands or a semimetal's gap on the k-mesh. They aren't statistical, and leave out the method's own error."}, "search": ["the learned potential PET-MAD, with D3's dispersion, relaxed 32 placings of 3 pairs of endings, and has a work of separation of 1.35 J/m² for this one", "MnTe(0001) is made neutral by a partly filled outer plane, and ends, before relaxing and in 2 cells of its face, in Te, Mn₂ at 1.6 Å", "Ni₂Si ends, before relaxing and in one cell of its face, in NiSi, Ni₂ at 0.5 Å, NiSi at 1.0 Å, NiSi at 2.1 Å", "the potential has no spin, and was given Mg in place of Mn"], "other_endings": ["in the same DFT with Ni₂Si ending in NiSi, Ni₂Si at 0.7 Å, Ni at 1.2 Å, NiSi at 2.2 Å, which ranks 0.36 J/m² behind: electron barrier 0.76 eV, hole barrier 0.30 eV, dipole −0.10 eV and work of separation 1.14 J/m², with a bare work function of 5.06 eV for Ni₂Si and Ni–Mn nearest across (its joined cell's furthest atom, of Mn, moved 1.94 Å; less sure, for a rearranged joined cell)", "in the same DFT with Ni₂Si ending in Ni₂Si, NiSi at 0.8 Å, NiSi at 1.8 Å, Ni₂Si at 2.4 Å, which ranks 0.59 J/m² behind: electron barrier 0.96 eV, hole barrier 0.10 eV, dipole −0.38 eV and work of separation 1.20 J/m², with a bare work function of 4.98 eV for Ni₂Si and Si–Mn nearest across (its joined cell's furthest atom, of Mn, moved 1.70 Å; less sure, for a field in a slab and a rearranged joined cell)"], "bonding": "shortest distance across 2.47 Å (Ni–Mn, the film's atom first); contacts within 1.17 times their covalent radii and 0.7 Å of both atoms' shortest: Ni–Mn 15.4 per nm² at 2.47–2.85 Å, Ni–Te 10.2 per nm² at 2.52–2.84 Å, Si–Mn 5.1 per nm² at 2.63–2.85 Å", "magnetism": ["bulk MnTe is antiferromagnetic, with 4.3 µB on Mn, which came lowest from 6 collinear starts in VASP's r²SCAN before it was relaxed, by 33 meV for each magnetic atom; longer and non-collinear orders weren't tried, and the real crystal's may differ", "in our DFT code's spheres, which differ from VASP's, its magnetic atoms nearest the interface have 4.0 to 4.2 µB on Mn, against 4.3 to 4.4 µB on Mn at the bare face; inside the slab they have 4.3 to 4.4 µB on Mn", "MnTe's cells are counted as magnetic ones, and its slab's moments needn't cancel", "MnTe's spin–orbit shifts are for one arbitrary direction of its spins", "with spins started as in the bulk, the joined cell has 18.5 µB, and its parts 20.0"], "moments_of_the_structures_atoms_bohr_magnetons": [-0.01, 4.36, 4.44, -0.02, 0.03, -4.35, -4.42, 0.0, -0.0, 4.36, 4.36, 0.0, 0.0, -4.35, -4.35, -0.0, -0.0, 4.35, 4.36, 0.01, -0.0, -4.36, -4.3, -0.01, 0.03, 4.23, 4.06, -0.02, -0.01, 4.36, 4.44, -0.02, 0.03, -4.35, -4.42, 0.0, -0.0, 4.36, 4.36, 0.0, 0.0, -4.35, -4.35, -0.0, -0.0, 4.34, 4.36, 0.02, -0.0, -4.34, -4.29, -0.01, 0.02, 4.08, 4.02, -0.02, -0.0, 0.0, 0.0, 0.0, 0.0, 0.0, -0.0, 0.0, 0.0, 0.01, 0.0, 0.0, -0.0, 0.0, -0.0, -0.0, 0.01, 0.0, 0.0, 0.01, 0.0, -0.0, 0.0, 0.01, -0.0, -0.0, -0.02, 0.04, 0.01, -0.0, -0.0, 0.05, 0.11, 0.08, -0.05, 0.33, 0.01, -0.0, -0.0, -0.0, 0.0, -0.0, 0.0, -0.0, -0.0, 0.0, 0.0, -0.0, -0.0, -0.0, 0.01, 0.0, 0.0, -0.0, 0.0, 0.0, -0.02, -0.01, 0.0, 0.01, -0.01, -0.0, -0.01, 0.01, 0.02, -0.0, -0.01, -0.05, 0.02, -0.01, -0.02, -0.04], "structure": {"cell_A": [[-6.169, -3.562, 0.0], [4.113, -7.123, 0.0], [0.0, 0.0, 50.4]], "symbols": "Te Mn Mn Te Te Mn Mn Te Te Mn Mn Te Te Mn Mn Te Te Mn Mn Te Te Mn Mn Te Te Mn Mn Te Te Mn Mn Te Te Mn Mn Te Te Mn Mn Te Te Mn Mn Te Te Mn Mn Te Te Mn Mn Te Te Mn Mn Te Ni Si Ni Ni Ni Si Si Ni Ni Ni Si Ni Ni Si Ni Ni Ni Si Si Ni Ni Ni Si Ni Ni Si Ni Ni Ni Si Si Ni Ni Ni Si Ni Ni Si Ni Ni Ni Si Si Ni Ni Ni Si Ni Ni Si Ni Ni Ni Si Si Ni Ni Ni Si Ni Ni Si Ni Ni Ni Si Si Ni Ni Ni Si Ni", "substrate_atoms": 56, "positions_from_the_learned_potential_A": [[-2.34, -6.1, 7.22], [-3.9, -7.0, 9.22], [-2.47, -3.79, 8.77], [2.08, -8.29, 10.42], [-4.12, -4.75, 10.95], [1.96, -3.61, 12.49], [-1.96, -3.5, 12.36], [0.0, -2.37, 14.17], [-2.06, -5.94, 14.17], [2.06, -3.56, 15.81], [-2.06, -3.56, 15.81], [-2.06, -1.19, 17.45], [-4.11, -4.75, 17.45], [2.06, -3.56, 19.1], [-2.06, -3.56, 19.1], [0.0, -2.37, 20.74], [-2.06, -5.94, 20.74], [2.06, -3.56, 22.38], [-2.06, -3.56, 22.38], [-2.06, -1.19, 24.02], [-4.11, -4.75, 24.02], [-4.05, -7.09, 25.79], [-2.06, -3.61, 25.8], [-0.02, -2.35, 27.61], [-2.05, -5.93, 27.37], [-4.06, -7.02, 29.3], [-0.85, -2.99, 30.15], [-3.39, -4.33, 30.26], [-0.29, -9.66, 7.22], [-1.84, -10.56, 9.22], [-0.41, -7.35, 8.77], [0.02, -4.73, 10.42], [-2.06, -8.31, 10.95], [4.02, -7.17, 12.49], [0.09, -7.06, 12.36], [2.06, -5.94, 14.17], [0.0, -9.5, 14.17], [0.0, 0.0, 15.81], [0.0, -7.12, 15.81], [0.0, -4.75, 17.45], [-2.06, -8.31, 17.45], [0.0, 0.0, 19.1], [0.0, -7.12, 19.1], [2.06, -5.94, 20.74], [0.0, -9.5, 20.74], [0.0, 0.0, 22.38], [0.0, -7.12, 22.38], [0.0, -4.75, 24.02], [-2.06, -8.31, 24.02], [-2.0, -10.64, 25.71], [-0.04, -7.1, 25.81], [2.01, -5.95, 27.66], [-4.04, -2.34, 27.25], [-1.81, -10.5, 28.96], [0.92, -6.36, 30.18], [-1.45, -7.87, 30.16], [3.17, -5.5, 43.18], [-0.22, -3.18, 42.97], [0.7, -1.22, 42.73], [2.41, -7.75, 42.82], [1.95, -3.38, 42.43], [1.18, -5.61, 42.27], [3.9, -6.76, 41.4], [-0.92, -1.97, 40.95], [2.8, -4.85, 40.61], [0.36, -4.2, 40.63], [1.25, -2.16, 40.45], [2.06, -7.13, 40.05], [0.27, -0.48, 39.23], [1.09, -5.47, 38.9], [1.97, -3.43, 38.68], [-0.46, -2.77, 38.63], [3.23, -5.62, 38.18], [2.53, -7.94, 37.95], [1.08, -1.89, 37.21], [0.41, -4.28, 36.91], [4.1, -7.11, 36.42], [1.67, -6.48, 36.41], [2.57, -4.46, 36.23], [-0.73, -2.3, 35.87], [1.59, -2.77, 35.12], [2.4, -7.73, 34.65], [3.29, -5.7, 34.44], [0.85, -5.03, 34.51], [0.46, -0.84, 34.12], [-0.2, -3.1, 33.68], [2.37, -4.13, 32.99], [1.7, -6.45, 32.63], [1.16, -2.07, 32.04], [-1.21, -1.56, 32.3], [3.87, -6.75, 32.2], [0.55, -4.39, 31.81], [0.09, -7.28, 43.18], [-3.31, -4.97, 42.97], [-2.38, -3.01, 42.73], [-0.67, -9.53, 42.82], [-1.14, -5.16, 42.43], [-1.9, -7.4, 42.27], [0.82, -8.54, 41.4], [-4.01, -3.75, 40.95], [-0.29, -6.63, 40.61], [-2.72, -5.98, 40.63], [-1.84, -3.95, 40.45], [-1.03, -8.91, 40.05], [-2.81, -2.26, 39.23], [-1.99, -7.25, 38.9], [-1.12, -5.21, 38.68], [-3.55, -4.56, 38.63], [0.15, -7.4, 38.18], [-0.56, -9.72, 37.95], [-1.98, -3.71, 37.16], [-2.68, -6.07, 36.91], [1.02, -8.9, 36.45], [-1.4, -8.26, 36.41], [-0.54, -6.2, 36.24], [-3.83, -4.08, 35.88], [-1.5, -4.55, 35.03], [-0.67, -9.52, 34.65], [0.18, -7.45, 34.46], [-2.24, -6.82, 34.49], [-2.6, -2.59, 34.17], [-3.39, -4.98, 33.72], [-0.66, -5.94, 32.9], [-1.45, -8.28, 32.64], [-1.83, -3.99, 32.34], [-4.24, -3.31, 32.41], [0.76, -8.43, 32.36], [-2.63, -6.27, 31.76]], "relaxed_positions_A": [[-2.34, -6.1, 7.22], [-3.9, -7.0, 9.22], [-2.47, -3.79, 8.77], [2.08, -8.29, 10.42], [-4.12, -4.75, 10.95], [1.96, -3.61, 12.49], [-1.96, -3.5, 12.36], [0.0, -2.37, 14.17], [-2.06, -5.94, 14.17], [2.06, -3.56, 15.81], [-2.06, -3.56, 15.81], [-2.06, -1.19, 17.45], [-4.11, -4.75, 17.45], [2.06, -3.56, 19.1], [-2.06, -3.56, 19.1], [0.0, -2.37, 20.74], [-2.06, -5.94, 20.74], [2.06, -3.56, 22.38], [-2.06, -3.56, 22.38], [-2.06, -1.19, 24.02], [-4.11, -4.75, 24.02], [-4.1, -7.09, 25.81], [-2.01, -3.63, 25.74], [0.0, -2.36, 27.59], [-2.01, -5.98, 27.24], [-4.18, -7.1, 29.53], [-0.78, -2.88, 30.14], [-3.26, -4.36, 30.05], [-0.29, -9.66, 7.22], [-1.84, -10.56, 9.22], [-0.41, -7.35, 8.77], [0.02, -4.73, 10.42], [-2.06, -8.31, 10.95], [4.02, -7.17, 12.49], [0.09, -7.06, 12.36], [2.06, -5.94, 14.17], [0.0, -9.5, 14.17], [0.0, 0.0, 15.81], [0.0, -7.12, 15.81], [0.0, -4.75, 17.45], [-2.06, -8.31, 17.45], [0.0, 0.0, 19.1], [0.0, -7.12, 19.1], [2.06, -5.94, 20.74], [0.0, -9.5, 20.74], [0.0, 0.0, 22.38], [0.0, -7.12, 22.38], [0.0, -4.75, 24.02], [-2.06, -8.31, 24.02], [-2.02, -10.67, 25.68], [-0.01, -7.11, 25.71], [2.03, -5.9, 27.62], [-4.05, -2.38, 27.12], [-1.76, -10.42, 28.86], [1.36, -6.54, 30.15], [-1.27, -7.72, 30.0], [3.11, -5.41, 43.05], [-0.29, -3.09, 42.84], [0.64, -1.13, 42.61], [2.35, -7.65, 42.7], [1.88, -3.28, 42.31], [1.12, -5.52, 42.15], [3.84, -6.67, 41.27], [-0.99, -1.87, 40.83], [2.73, -4.75, 40.49], [0.3, -4.1, 40.51], [1.18, -2.07, 40.33], [1.99, -7.04, 39.92], [0.2, -0.38, 39.11], [1.03, -5.37, 38.77], [1.9, -3.33, 38.56], [-0.53, -2.68, 38.51], [3.17, -5.52, 38.05], [2.46, -7.85, 37.83], [1.07, -1.88, 37.03], [0.37, -4.25, 36.78], [4.08, -7.1, 36.33], [1.63, -6.43, 36.27], [2.51, -4.38, 36.07], [-0.76, -2.26, 35.71], [1.55, -2.72, 34.91], [2.38, -7.7, 34.55], [3.25, -5.64, 34.39], [0.79, -4.99, 34.33], [0.4, -0.74, 33.86], [-0.22, -3.07, 33.51], [2.35, -4.15, 32.82], [1.84, -6.45, 32.57], [1.15, -2.12, 31.86], [-1.27, -1.57, 32.19], [3.87, -6.92, 31.44], [0.57, -4.49, 31.58], [0.02, -7.19, 43.05], [-3.37, -4.87, 42.84], [-2.45, -2.91, 42.61], [-0.74, -9.43, 42.7], [-1.2, -5.06, 42.31], [-1.97, -7.3, 42.15], [0.75, -8.45, 41.27], [-4.07, -3.65, 40.83], [-0.35, -6.54, 40.49], [-2.79, -5.89, 40.51], [-1.9, -3.85, 40.33], [-1.09, -8.82, 39.92], [-2.88, -2.16, 39.11], [-2.06, -7.15, 38.77], [-1.18, -5.11, 38.56], [-3.61, -4.46, 38.51], [0.08, -7.3, 38.05], [-0.62, -9.63, 37.83], [-2.0, -3.68, 36.99], [-2.7, -6.03, 36.78], [1.0, -8.88, 36.34], [-1.45, -8.2, 36.26], [-0.58, -6.15, 36.01], [-3.86, -4.04, 35.73], [-1.55, -4.48, 34.84], [-0.73, -9.49, 34.54], [0.16, -7.45, 34.29], [-2.26, -6.75, 34.27], [-2.69, -2.54, 33.98], [-3.44, -4.9, 33.54], [-0.61, -6.01, 32.71], [-1.55, -8.43, 32.5], [-1.8, -4.02, 32.2], [-4.27, -3.32, 32.11], [0.69, -8.39, 32.11], [-2.59, -6.28, 31.62]], "largest_force_eV_per_A": 0.07}, "notes_on_the_results": {"warnings": ["MnTe's bare levels, and so the dipole, are those of its partly filled plane, and may be far from a real surface's. So may the line-up, where the crystals hardly bond.", "The Fermi level has reached r²SCAN's own valence band, whose carriers hold it back, so the barriers are less sure. The edges are read just behind the relaxed atoms.", "The joined cell has rearranged, moving an atom of Mn in MnTe by 1.9 Å, and another search could end elsewhere."]}, "run_times": ["structure search with the learned potential PET-MAD and D3 (128 atoms): 300 s on 16 vCPUs (AMD EPYC).", "r²SCAN+rVV10 potentials and edges of a bulk crystal in our DFT code (4 atoms): 6 s on 16 vCPUs (AMD EPYC).", "HSE06 band edges of a bulk crystal in our DFT code (4 atoms): 14 s on 16 vCPUs (AMD EPYC).", "r²SCAN+rVV10 relaxation of a slab in our DFT code, 8 runs (56 to 128 atoms): 77 to 3,680 s each on 16 vCPUs (AMD EPYC, Intel Xeon).", "r²SCAN+rVV10 single point of a slab in our DFT code, 3 runs (128 atoms): 509 to 901 s each on 60 vCPUs (AMD EPYC, Intel Xeon).", "r²SCAN+rVV10 single point of a slab in our DFT code, 4 runs (56 to 72 atoms): 66 to 162 s each on 16 vCPUs (AMD EPYC, Intel Xeon)."]}